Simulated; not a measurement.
{"material": "I-42d CuGaTe₂(110) on P2₁2₁2₁ Rb₂Se₅(001)", "family": "junctions of semiconductors and insulators", "design": {"substrate": "Rb2Se5", "film": "CuGaTe2", "fit": 1}, "method": "Our DFT code. r²SCAN+rVV10 with PAW at 480 eV and a dipole correction, on two stoichiometric slabs that meet at one interface, in vacuum. A metal's slab is about 12 Å thick, and another's about 18 to 22 Å, or less in the densest crystals. The learned potential PET-MAD, with D3, thins the strained film, relaxes each slab's far face, and searches the placings of a few stored endings. It moves a magnetic metal, and some other magnets, only as a whole, and those thin as a usual metal does. For up to three pairs of endings, DFT then relaxes up to 6 Å on each side of the interface, with the rest of the film rigid, and the same atoms of each slab alone. The values are those of the pair with the highest work of separation less the cost of its two cuts, which is the potential's less what the bare slabs gain in DFT. Band edges are the unstrained bulk crystals' in HSE06, plus spin–orbit shifts from r²SCAN in VASP where an element is as heavy as Cu (in a magnet, only with Se, Br, Te or I). They are lined up by the atoms' potentials in each slab's middle, and followed to the interface along any field there. Where a metal's carriers enter r²SCAN's own bands, they are read just behind the relaxed atoms. The crystals were relaxed once beforehand in VASP's r²SCAN+rVV10, and PET-MAD ranked their faces.", "check_against_measurements": {"summary": "The valence offsets were compared with published measurements on 103 pairs, whatever face was measured, and the conduction offsets on 40, many of them derived from measured gaps. They were 0.91 and 0.93 eV off (root mean square). Half of the valence offsets were within 0.38 eV, but 19 missed by over 1 eV, and the worst by 3.9 eV. Sorted afterwards, those with a face that is said to be made neutral by a partly filled plane, or with a warning of a field, did no better than predicting no change, and those with a gap of over 6 eV were about 1.2 eV off. The work and the dipole are unchecked. About a fifth of the library was added after this comparison: most of its magnets, ordered alloys and semimetals, every crystal of over 24 atoms, and those with Pr, Nd or a noble gas.", "properties": {"valence offset": {"bar": "missed, with a mean error in a change of 0.92 eV, against a bar of 0.35 and 1.76 for predicting no change", "least_change_taken_as_resolved": "0.95 eV"}, "conduction offset": {"bar": "missed, with a mean error in a change of 0.70 eV, against a bar of 0.35 and 1.42 for predicting no change", "least_change_taken_as_resolved": "0.95 eV"}}}, "known_limit": "Our DFT code often warns that a k-mesh, which is shifted off Γ, lacks the crystal's symmetry. For 107 bulk crystals with that warning, the HSE06 gaps were within 0.1 eV of VASP's. Its effect on the slabs is untested.", "no_result": "The band edges of bulk Rb₂Se₅ couldn't be calculated, so no DFT was run on the interface. The electrons did not reach self-consistency.", "run_times": ["r²SCAN+rVV10 potentials and edges of a bulk crystal in our DFT code, 2 runs (8 to 28 atoms): 8 to 22 s each on 16 vCPUs (AMD EPYC).", "HSE06 band edges of a bulk crystal in our DFT code (28 atoms): 33 s on 60 vCPUs (AMD EPYC).", "HSE06 band edges of a bulk crystal in our DFT code (8 atoms): 24 s on 16 vCPUs (Intel Xeon).", "structure search with the learned potential PET-MAD and D3 (258 atoms): 591 s on 16 vCPUs (AMD EPYC)."]}